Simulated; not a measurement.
{"material": "amorphous As₁₇Si₁₃S₄₉Te₂₁", "family": "chalcogenide glasses", "design": {"Ge": 0, "As": 17, "Sb": 0, "Si": 13, "Ga": 0, "chalcogens": {"S": 70, "Te": 30}}, "nominal_atomic_percent": {"As": 17, "Si": 13, "S": 49.0, "Te": 21.0}, "method": "One small cell of this glass, which a learned potential quenched from the melt. r²SCAN-D3 in the DFT code relaxed the atoms without spin, in a cell whose volume the potential had set, and HSE06 was run on the result. A gap lies between a cell's highest filled and lowest empty levels at Γ. The gap without tail states leaves about four orbitals per hundred atoms out of each band. The formation energy is from the elements' crystals, with no correction. The quench is many orders of magnitude faster than any real melt's, and the glass has no hydrogen or pores, so a deposited film may be denser or lighter. This composition may crystallise or unmix when it is really melted. In tests r²SCAN-D3 lowered the potential's resting cells by 20 to 75 meV/atom, so the potential's structures are approximate.", "check_against_measurements": "None of these values has been checked against measurements.", "atoms_in_the_cell": {"As": 14, "S": 40, "Si": 10, "Te": 17}, "shows_crystalline_order": false, "formation_energy_ev_per_atom": -0.238, "r2scan_gap_ev": 1.172, "r2scan_gap_without_tail_states_ev": 1.704, "hse06_gap_ev": 1.618, "hse06_gap_without_tail_states_ev": 2.197, "relaxation": {"converged": true, "steps": 33, "energy_change_ev": -2.872, "largest_force_left_ev_per_angstrom": 0.06}, "structure_from_the_learned_potential": {"cubic_cell_side_angstrom": 13.523, "positions_angstrom": {"As": [[10.763, 0.792, 9.638], [0.684, 10.233, 3.113], [7.003, 11.264, 6.117], [8.235, 0.759, 9.83], [5.886, 3.566, 9.905], [8.406, 7.791, 9.19], [3.475, 7.817, 5.115], [9.386, 10.141, 3.892], [10.044, 8.47, 12.057], [3.657, 4.575, 4.08], [11.266, 6.213, 8.545], [3.937, 1.496, 5.687], [11.163, 0.06, 12.027], [2.914, 0.674, 0.194]], "S": [[4.312, 7.639, 11.416], [7.082, 3.73, 7.976], [4.182, 4.936, 9.227], [11.133, 9.488, 5.067], [12.614, 12.884, 5.708], [11.867, 13.117, 2.243], [8.49, 3.612, 3.171], [9.288, 6.576, 7.486], [13.413, 13.247, 11.781], [4.562, 1.14, 7.868], [9.076, 4.822, 0.206], [6.089, 1.977, 5.106], [3.801, 12.426, 10.352], [12.562, 5.47, 6.816], [1.612, 12.302, 3.237], [10.951, 10.424, 11.293], [8.785, 9.298, 0.141], [0.836, 3.013, 10.871], [4.182, 1.18, 2.024], [9.107, 9.75, 8.249], [5.648, 4.373, 1.139], [1.147, 1.992, 0.719], [10.825, 2.502, 6.0], [10.923, 4.082, 9.265], [11.511, 2.193, 12.754], [10.998, 12.356, 8.588], [6.222, 7.758, 8.506], [6.935, 5.291, 10.992], [2.25, 9.576, 1.643], [11.824, 4.862, 2.563], [3.113, 3.596, 6.025], [0.071, 2.211, 7.658], [5.015, 6.181, 4.923], [4.148, 2.07, 12.399], [9.334, 7.017, 2.966], [7.327, 1.685, 0.419], [7.945, 12.119, 10.509], [7.996, 0.447, 7.59], [8.809, 12.039, 5.005], [0.193, 1.911, 4.036]], "Si": [[5.298, 2.331, 0.635], [11.941, 3.56, 7.481], [5.402, 6.481, 10.063], [0.046, 1.762, 12.411], [6.448, 1.87, 7.194], [13.353, 13.353, 3.752], [9.682, 11.158, 9.745], [9.77, 5.051, 2.225], [7.642, 3.626, 1.224], [12.699, 1.488, 5.864]], "Te": [[2.133, 12.371, 8.609], [5.838, 9.539, 2.981], [2.094, 7.162, 1.395], [3.017, 10.964, 12.109], [0.298, 8.922, 7.095], [0.722, 10.202, 9.511], [7.406, 8.75, 5.222], [11.637, 7.258, 3.709], [1.37, 4.879, 12.365], [6.504, 8.542, 12.624], [2.488, 7.298, 7.515], [5.434, 10.948, 13.463], [1.496, 6.321, 4.028], [12.228, 10.831, 1.429], [12.288, 7.825, 13.371], [5.063, 11.775, 4.389], [0.128, 6.974, 11.073]]}}, "structure_relaxed_by_dft": {"cubic_cell_side_angstrom": 13.523, "positions_angstrom": {"As": [[10.21, 0.994, 9.898], [0.405, 10.044, 3.17], [7.561, 11.483, 5.129], [7.823, 0.317, 10.147], [6.127, 3.685, 9.927], [8.603, 8.042, 9.152], [4.544, 8.006, 5.037], [10.061, 9.732, 3.084], [10.106, 8.341, 12.248], [4.139, 4.471, 4.214], [11.133, 6.223, 8.817], [3.55, 1.64, 6.268], [10.934, 0.461, 12.258], [2.548, 1.098, 13.46]], "S": [[4.495, 7.359, 11.665], [7.408, 3.17, 8.1], [4.598, 5.119, 9.067], [11.129, 9.277, 4.972], [11.87, 12.949, 5.664], [11.903, 13.277, 2.082], [8.317, 3.292, 3.007], [9.303, 6.65, 7.515], [13.143, 0.374, 11.703], [4.3, 1.513, 8.439], [8.905, 5.283, 0.524], [5.703, 1.476, 5.478], [3.697, 10.733, 9.986], [12.662, 5.487, 7.315], [1.221, 12.062, 3.748], [11.229, 10.058, 11.139], [8.875, 9.451, 0.15], [0.472, 3.526, 10.956], [4.066, 1.305, 1.616], [9.225, 9.985, 8.139], [5.468, 4.541, 1.058], [0.972, 2.519, 0.744], [10.689, 2.769, 6.081], [10.696, 4.054, 9.432], [11.174, 2.582, 13.073], [11.003, 12.634, 8.99], [6.373, 8.201, 8.792], [7.367, 5.419, 10.764], [2.344, 9.604, 2.077], [11.771, 4.539, 2.56], [3.1, 3.882, 6.146], [13.315, 2.018, 7.813], [5.647, 6.028, 4.87], [3.885, 2.413, 12.096], [9.383, 6.398, 3.917], [7.18, 2.064, 13.447], [8.209, 11.813, 11.027], [7.375, 13.245, 7.981], [9.053, 11.748, 3.438], [0.147, 1.759, 4.288]], "Si": [[5.137, 2.58, 0.271], [11.828, 3.568, 7.711], [5.703, 6.617, 10.11], [13.224, 2.342, 12.552], [6.257, 1.472, 7.544], [13.002, 13.304, 3.879], [9.851, 11.068, 9.864], [9.733, 4.841, 2.503], [7.499, 3.827, 1.123], [12.372, 1.468, 5.969]], "Te": [[2.09, 12.064, 8.813], [5.993, 9.563, 2.338], [2.138, 7.263, 1.425], [3.02, 10.566, 12.342], [1.044, 8.718, 6.209], [0.157, 10.208, 8.344], [7.178, 8.829, 5.128], [11.739, 6.977, 3.803], [1.784, 5.389, 11.823], [6.65, 8.155, 12.822], [3.354, 7.729, 7.343], [5.58, 10.806, 13.24], [1.896, 5.818, 3.722], [12.021, 10.897, 1.336], [12.238, 7.793, 0.275], [5.332, 11.844, 3.78], [0.234, 7.569, 11.396]]}}, "run_times": ["a learned potential's quench at 0.5 K/ps in LAMMPS, 4 melts to a run, 4 runs (400 atoms): 6,224 to 6,265 s each on 4 vCPUs (AMD EPYC).", "a learned potential's quench of 6 small cells in LAMMPS (82 atoms): 247 s on 4 vCPUs (AMD EPYC).", "r²SCAN-D3 relaxation, 6 runs (80 to 82 atoms): 128 to 577 s each on 16 vCPUs (AMD EPYC, Intel Xeon).", "r²SCAN-D3 single point, 6 runs (80 to 82 atoms): 17 to 34 s each on 16 vCPUs (Intel Xeon).", "HSE06 single point, 6 runs (80 to 82 atoms): 209 to 306 s each on 16 vCPUs (Intel Xeon)."]}